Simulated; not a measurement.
{"formula": "TiNi6Sn", "space_group": "P4/mmm", "property": "plasma frequency and Fermi velocity", "method": {"name": "r²SCAN", "program": "The DFT code and BoltzTraP2 26.3.1", "known_error": "In our tests on 28 metals, its plasma frequencies missed the measured ones by 13% in the median and were mostly too high, most of all in the magnets Fe and FeSn, at 1.7 and 2.6 times the measured."}, "notes": ["BoltzTraP2 interpolated the bands from 495 irreducible k-points. The sums over the Fermi surface are at 300 K, without spin–orbit coupling. The plasma frequency is Drude's, unscreened. All electrons are taken to have one mean free path λ, which isn't calculated. Correlations that make electrons heavier are left out."], "values": {"plasma_frequency_eV": 2.43, "rms_fermi_velocity_1e5_m_per_s": 3.26, "resistivity_times_mean_free_path_1e-16_ohm_m2": 30.2, "lowest_plasma_frequency_eV": 2.42, "highest_plasma_frequency_eV": 2.44, "resistivity_times_mean_free_path_along_best_axis_1e-16_ohm_m2": 29.9, "resistivity_times_mean_free_path_along_worst_axis_1e-16_ohm_m2": 30.8}, "structure": {"cell": {"a": 3.639, "c": 7.224}, "sites": [["Ti", "1a", 0, 0, 0], ["Ni", "1c", 0.5, 0.5, 0], ["Ni", "1d", 0.5, 0.5, 0.5], ["Ni", "4i", 0, 0.5, 0.2396], ["Sn", "1b", 0, 0, 0.5]], "relaxed_in": "r²SCAN", "starting_structure": "a guess, made by putting other elements into a structure that a learned potential had relaxed, and scaling its cell"}, "ground_state": {"method": "r²SCAN", "program": "dft", "energy_above_hull_meV_per_atom": 4, "magnetic_order": "none"}, "notes_on_the_results": {"notes": ["The plasma frequency is 2.44 eV in the ab plane and 2.42 along c, with a root mean square of 2.43. On their own k-mesh, these sums have 0.26 states per eV and atom at the Fermi level.", "The resistivity times λ is 29.9 × 10⁻¹⁶ Ω m² in the ab plane and 30.8 along c, with a harmonic mean of 30.2."]}, "run_times": {"this_property": ["r²SCAN single point with band energies, 2 runs (8 atoms, 486 k-points): 19 s (bands at 90 k-points) and 32 s (bands at 196 k-points) on 4 vCPUs (Intel Xeon).", "r²SCAN single point with band energies, 3 runs (8 atoms, 486 k-points): from 12 s (bands at 495 k-points) to 16 s (bands at 320 k-points) on 16 vCPUs, summing to 41 s.", "BoltzTraP2, band interpolation and Boltzmann transport, 3 runs (8 atoms, 8 bands): from 4 s (90 irreducible k-points) to 5 s (495 irreducible k-points) on 4 vCPUs (Intel Xeon), summing to 13 s.", "Together these used 15 vCPU-minutes."]}}